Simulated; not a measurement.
{"formula": "Fr2VSe3", "space_group": "Cmcm", "property": "Bader charges", "method": {"name": "r²SCAN+rVV10, with Bader's analysis of the density", "program": "our DFT code", "known_error": "In our tests on over 100 crystals, our DFT code's and VASP's mean charges of an element differed by 0.01 e in the median, and by about 0.3 e at most, in perchlorates, where our DFT code's match a calculation with all the electrons."}, "notes": ["Sites are numbered by element in the order of the structure's list, and are given only where an element's atoms differ by 0.05 e or more.", "A Bader charge is not an oxidation state: in a salt it's usually smaller, and in an alloy it also counts how the atoms share the space.", "Our own script averages the atoms' charges, and gives any maximum of the density on a bond between two like atoms of a non-metal or metalloid to those atoms.", "The values leave out spin–orbit coupling.", "The remaining notes are on the crystal's structure and ground state.", "Nearly all the compounds of Fr from which the hull is built are copies of like elements' compounds, so a missing competing phase is likelier than usual.", "Without a U, the gap in r²SCAN+rVV10 of a compound with moments on an open d shell can be several times too narrow.", "r²SCAN+rVV10 can choose the wrong magnetic order, or give one to a crystal that really has none."], "caution": "The crystal's structure or ground state is in some doubt; see the notes after the results.", "structure": {"cell": {"a": 12.9, "b": 9.521, "c": 6.811}, "sites": [["Fr", "8g", 0.1565, 0.1639, 0.25], ["V", "4c", 0, 0.5837, 0.25], ["Se", "4c", 0, 0.8256, 0.25], ["Se", "8e", 0.3749, 0, 0]], "relaxed_in": "r²SCAN+rVV10", "starting_structure": "a guess, made by putting other elements into another crystal's structure, with its cell estimated from like compounds, by learned potentials and a fit to DFT's volumes"}, "values": {"mean_charges_e": {"Fr": 0.8, "V": 1.44, "Se": -1.01}, "charges_of_unlike_sites_e": {"Se1": -1.05, "Se2": -0.99}, "mean_basin_volumes_Å3": {"Fr": 42.8, "V": 10.9, "Se": 37.5}}, "ground_state": {"method": "r²SCAN+rVV10", "program": "our DFT code", "energy_above_hull_meV_per_atom": 20, "magnetic_order": "ferromagnetic", "kind_of_order_is_decided_in_this_method": false}, "notes_on_the_results": {"notes": ["The remaining notes are on the crystal's structure and ground state.", "The magnetic order is undecided, since the lowest states are too close to rank with confidence.", "The gap depends on the order: in r²SCAN+rVV10 and on the same k-points, another state, with opposed spins and no net moment, has a gap that is 0.06 eV wider."]}, "run_times": {"this_property": ["Our DFT code, r²SCAN+rVV10 single point with Bader charges (12 atoms, 96 k-points, spin-polarised): 73 s on 16 vCPUs (Intel Xeon)."]}}